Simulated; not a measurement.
{"formula": "BaAlSi", "space_group": "P6_3/mmc", "property": "plasma frequency and Fermi velocity", "method": {"name": "r²SCAN", "program": "The DFT code and BoltzTraP2 26.3.1", "known_error": "In our tests on 28 metals, its plasma frequencies missed the measured ones by 13% in the median and were mostly too high, most of all in the magnets Fe and FeSn, at 1.7 and 2.6 times the measured."}, "notes": ["BoltzTraP2 interpolated the bands from 11529 irreducible k-points. The sums over the Fermi surface are at 300 K, without spin–orbit coupling. The plasma frequency is Drude's, unscreened. All electrons are taken to have one mean free path λ, which isn't calculated. Correlations that make electrons heavier are left out."], "caution": "Some of these results are doubtful; see the notes after them.", "structure": {"cell": {"a": 4.304, "c": 31.264}, "sites": [["Ba", "2a", 0, 0, 0], ["Ba", "4e", 0, 0, 0.1667], ["Al", "2c", "1/3", "2/3", 0.25], ["Al", "4f", "1/3", "2/3", 0.0836], ["Si", "2d", "1/3", "2/3", 0.75], ["Si", "4f", "1/3", "2/3", 0.583]], "relaxed_in": "r²SCAN", "starting_structure": "a guess, made by putting other elements into another crystal's structure, and relaxing or resizing it with learned potentials"}, "values": {"plasma_frequency_eV": 3.33, "rms_fermi_velocity_1e5_m_per_s": 5.08, "resistivity_times_mean_free_path_1e-16_ohm_m2": 22.8, "lowest_plasma_frequency_eV": 2.19, "highest_plasma_frequency_eV": 3.77, "resistivity_times_mean_free_path_along_best_axis_1e-16_ohm_m2": 18.0, "resistivity_times_mean_free_path_along_worst_axis_1e-16_ohm_m2": 49.8}, "ground_state": {"method": "r²SCAN", "program": "dft", "energy_above_hull_meV_per_atom": 0, "magnetic_order": "none"}, "notes_on_the_results": {"notes": ["The plasma frequency is 3.77 eV in the ab plane and 2.19 along c, with a root mean square of 3.33. On their own k-mesh, these sums have 0.46 states per eV and atom at the Fermi level.", "The resistivity times λ is 18.0 × 10⁻¹⁶ Ω m² in the ab plane and 49.8 along c, with a harmonic mean of 22.8.", "These figures aren't quite converged: between the two densest k-meshes that were used, the lowest, the middle and the highest plasma frequency differ by 0.13, 0.00 and 0.00 eV, and their root mean square by 1%."]}, "run_times": {"this_property": ["r²SCAN single point with band energies, 21 runs (18 atoms, 162 k-points): from 11 s (bands at 54 k-points) to 4.0 min (bands at 1,647 k-points) on 16 vCPUs, summing to 30 min.", "BoltzTraP2, band interpolation and Boltzmann transport, 5 runs (18 atoms): from 3 s (8 bands, 32 irreducible k-points) to 37 s (8 bands, 1,655 irreducible k-points) on 4 vCPUs (AMD EPYC), summing to 54 s.", "BoltzTraP2, band interpolation and Boltzmann transport, 2 runs (18 atoms, 8 bands): 2.3 min (4,515 irreducible k-points) and 14 min (11,529 irreducible k-points) on 32 vCPUs (AMD EPYC).", "Together these used 17 vCPU-hours."]}}